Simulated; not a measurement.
{"material": "Im-3m Nb(110) on P2₁3 RuSi(110)", "family": "metals on semiconductors and insulators", "design": {"substrate": "RuSi", "film": "Nb", "fit": 1}, "method": "One abrupt interface between two stoichiometric slabs in vacuum, at 0 K, with the film strained to the substrate. Indices are on the axes of each space group's standard setting. Each crystal was relaxed beforehand in r²SCAN+rVV10 in VASP. The learned potential PET-MAD ranked its faces and endings, and with D3 chose the arrangement, and but for magnetic metals and some other magnets set the film's thinning and inner displacements and each slab's far face, which DFT holds as they are. r²SCAN+rVV10 in our DFT code (PAW, 480 eV, dipole correction) relaxed up to 6 Å on each side of the interface, and the same atoms of each slab alone, for up to three pairs of endings. The values are those of the pair with the highest work of separation less the cost of its two cuts, which is the potential's less what the bare slabs gain in DFT. Band edges are those of the unstrained bulk crystals in HSE06, plus any spin–orbit shift from r²SCAN in VASP, lined up by the atoms' potentials in each slab's middle, and followed to the interface along any field there.", "check_against_measurements": {"summary": "The barriers were compared with published measurements on 249 pairs, whatever face was measured and with a pair's two barriers related by its measured gap, and were 0.45 eV off for electrons and 0.53 for holes (root mean square), with the largest misses on wide gaps. Their differences between two substrates under one metal beat predicting none, though for electrons only narrowly without the gaps of over 5 eV, but those between two metals on one substrate didn't: they were 0.44 eV off against 0.38, though 70% of those measured at 0.2 eV or more had the right sign. The works were compared with those of 62 pairs, mostly from liquid drops on ceramics or glass and then raised by 28% (the median by which the solid metals' calculated surface energies exceed their liquids' measured surface tensions), and were 0.76 J/m² too high on average, most of all on nitrides, SiC and diamond, and their differences were worse than predicting none (1.04 against 0.54 J/m²). The dipole is unchecked. Where two metals' barriers were calculated to differ by 0.65 eV or more, the measured difference was typically a third of that, so a ranking of metals is the calculation's, and may not hold in real contacts. The 25 electron barriers that were calculated at 0.6 eV or less, with 1.5 eV or more for holes, were 0.5 eV too low on average. About a fifth of the library was added after this comparison: most of its magnets, ordered alloys and semimetals, every crystal of over 24 atoms, and those with Pr, Nd or a noble gas. Eleven electron barriers with those metals, seven of them Cr's, were then 0.77 eV off, or 0.43 without Cr on BN, which was 2.2 eV too low. Three more were stopped unfinished.", "properties": {"electron barrier": {"bar": "missed, with an error in a change of substrate of 0.63 eV, against a bar of 0.40 and 1.31 for predicting no change", "least_change_taken_as_resolved": "0.65 eV"}, "hole barrier": {"bar": "missed, with an error in a change of substrate of 0.80 eV, against a bar of 0.40 and 1.71 for predicting no change", "least_change_taken_as_resolved": "0.8 eV"}}, "failed": {"a barrier's change between two metals on one substrate": "an error of 0.44 eV, against a bar of 0.40 and 0.38 for predicting no change", "work of separation": "an error in a change of 1.04 J/m², against a bar of 0.45 and 0.54 for predicting no change"}}, "known_limit": "Against measurements of liquid metals on crystals with a gap, this method's works of separation did worse than predicting no change. They are those of ideal, clean faces, and can be many times the measured ones, above all on diamond, SiC and nitrides.", "warnings": ["Nothing tests how far the two crystals would react in time, or whether this interface could be grown. Other faces, endings or oxygen contents can give very different values."], "caution": "Some of these results are doubtful; see the notes after them.", "substrate": {"formula": "RuSi", "space_group": "P2_13", "lattice_lengths_A": [4.701, 4.701, 4.701], "face": "(110)", "cells_in_the_ending": 1, "outer_planes_before_relaxing": "Si, RuSi at 0.6 Å, Ru₂ at 1.4 Å, RuSi at 2.2 Å", "on_the_relaxed_bare_face": "each element's outermost atom lies at a depth of 0.0 Å for Si and 0.5 Å for Ru", "hse06_gap_eV": 0.7, "r2scan_rvv10_gap_without_spin_orbit_coupling_eV": 0.3, "spin_orbit_coupling_included": true, "bare_ionisation_energy_eV": 5.49, "bare_electron_affinity_eV": 4.8}, "film": {"formula": "Nb", "space_group": "Im-3m", "lattice_lengths_A": [3.294, 3.294, 3.294], "face": "(110)", "cells_in_the_ending": 1, "outer_planes_before_relaxing": "Nb, Nb at 2.3 Å", "note": "The lattice lengths are the unstrained crystal's, and the bare levels the strained film's.", "bare_work_function_eV": 4.65}, "fit": "4 cells of Nb(110) on 1 of RuSi(110), with [1-10] along [001], in 31.3 Å² and 76 atoms; the film is strained by +0.9% and +0.9% in the plane and −1.5% along its normal", "values": {"electron_barrier_eV": 0.42, "hole_barrier_eV": 0.28, "work_of_separation_J_per_m2": 4.67, "shortest_distance_across_A": 2.44, "interface_dipole_eV": -0.56}, "standard_errors": {"electron_barrier_eV": 0.2, "hole_barrier_eV": 0.2, "interface_dipole_eV": 0.2}, "definitions": {"electron_barrier_eV": "The substrate's conduction edge less the Fermi level.", "hole_barrier_eV": "The Fermi level less the substrate's valence edge.", "work_of_separation_J_per_m2": "The energy to part the interface into two relaxed slabs, with the film still strained.", "shortest_distance_across_A": "The shortest distance between an atom of the substrate and one of the film.", "interface_dipole_eV": "How far joining raises the film's levels against the substrate's, from where a common vacuum level puts them.", "standard_errors": "Rough allowances for tied endings, a field in a slab, charge in r²SCAN's bands or a semimetal's gap on the k-mesh. They aren't statistical, and leave out the method's own error."}, "search": ["the learned potential PET-MAD, with D3's dispersion, relaxed 32 placings, and has a work of separation of 4.81 J/m² for this one", "RuSi ends, before relaxing and in one cell of its face, in Si, RuSi at 0.6 Å, Ru₂ at 1.4 Å, RuSi at 2.2 Å"], "other_endings": [], "bonding": "shortest distance across 2.44 Å (Nb–Si, the film's atom first); contacts within 1.17 times their covalent radii and 0.7 Å of both atoms' shortest: Nb–Si 22.4 per nm² at 2.44–3.00 Å, Nb–Ru 16.0 per nm² at 2.52–3.27 Å", "structure": {"cell_A": [[4.701, 0.0, 0.0], [0.0, 6.648, 0.0], [0.0, 0.0, 48.0]], "symbols": "Si Ru Si Ru Ru Ru Si Si Si Ru Si Ru Ru Ru Si Si Si Ru Si Ru Ru Ru Si Si Si Ru Si Ru Ru Ru Si Si Si Ru Si Ru Ru Ru Si Si Si Ru Si Ru Ru Ru Si Si Si Ru Si Ru Ru Ru Si Si Nb Nb Nb Nb Nb Nb Nb Nb Nb Nb Nb Nb Nb Nb Nb Nb Nb Nb Nb Nb", "substrate_atoms": 56, "positions_from_the_learned_potential_A": [[2.84, 3.23, 7.38], [0.52, 2.63, 7.9], [1.89, 0.64, 8.05], [4.22, 0.1, 8.65], [1.9, 5.0, 8.78], [2.92, 2.42, 9.59], [4.32, 4.45, 9.32], [0.44, 1.73, 10.12], [2.79, 6.61, 10.57], [0.54, 5.86, 11.16], [1.96, 3.95, 11.16], [4.15, 3.34, 11.98], [1.8, 1.66, 12.05], [2.92, 5.78, 12.82], [4.29, 1.08, 12.82], [0.41, 4.99, 13.41], [2.76, 3.32, 13.9], [0.56, 2.53, 14.48], [1.94, 0.58, 14.48], [4.14, 0.0, 15.28], [1.79, 4.99, 15.35], [2.92, 2.46, 16.15], [4.29, 4.4, 16.15], [0.41, 1.66, 16.73], [2.76, 0.0, 17.22], [0.56, 5.85, 17.81], [1.94, 3.91, 17.81], [4.14, 3.32, 18.61], [1.79, 1.66, 18.67], [2.92, 5.78, 19.47], [4.29, 1.08, 19.47], [0.41, 4.99, 20.05], [2.76, 3.32, 20.55], [0.56, 2.53, 21.13], [1.94, 0.58, 21.13], [4.14, 0.0, 21.93], [1.79, 4.99, 22.0], [2.92, 2.46, 22.79], [4.29, 4.4, 22.79], [0.41, 1.66, 23.38], [2.76, 0.0, 23.87], [0.56, 5.85, 24.46], [1.94, 3.91, 24.46], [4.16, 3.32, 25.24], [1.79, 1.66, 25.32], [2.89, 5.75, 26.1], [4.29, 1.06, 26.11], [0.44, 5.03, 26.72], [2.77, 3.39, 27.13], [0.59, 2.59, 27.73], [1.94, 0.56, 27.77], [4.16, 6.62, 28.48], [1.85, 4.97, 28.72], [2.91, 2.46, 29.39], [4.33, 4.4, 29.34], [0.6, 1.43, 29.78], [2.8, 1.12, 40.62], [2.8, 2.79, 38.42], [2.8, 1.13, 36.1], [2.79, 2.76, 33.82], [2.84, 1.01, 31.45], [0.45, 2.79, 40.62], [0.44, 4.45, 38.42], [0.44, 2.79, 36.1], [0.44, 4.46, 33.82], [0.44, 2.91, 31.7], [2.8, 4.45, 40.62], [2.8, 6.12, 38.42], [2.8, 4.46, 36.1], [2.79, 6.12, 33.76], [2.74, 4.41, 31.48], [0.45, 6.11, 40.62], [0.44, 1.13, 38.42], [0.44, 6.12, 36.1], [0.44, 1.09, 33.79], [0.44, 6.0, 31.38]], "relaxed_positions_A": [[2.84, 3.23, 7.38], [0.52, 2.63, 7.9], [1.89, 0.64, 8.05], [4.22, 0.1, 8.65], [1.9, 5.0, 8.78], [2.92, 2.42, 9.59], [4.32, 4.45, 9.32], [0.44, 1.73, 10.12], [2.79, 6.61, 10.57], [0.54, 5.86, 11.16], [1.96, 3.95, 11.16], [4.15, 3.34, 11.98], [1.8, 1.66, 12.05], [2.92, 5.78, 12.82], [4.29, 1.08, 12.82], [0.41, 4.99, 13.41], [2.76, 3.32, 13.9], [0.56, 2.53, 14.48], [1.94, 0.58, 14.48], [4.14, 0.0, 15.28], [1.79, 4.99, 15.35], [2.92, 2.46, 16.15], [4.29, 4.4, 16.15], [0.41, 1.66, 16.73], [2.76, 0.0, 17.22], [0.56, 5.85, 17.81], [1.94, 3.91, 17.81], [4.14, 3.32, 18.61], [1.79, 1.66, 18.67], [2.92, 5.78, 19.47], [4.29, 1.08, 19.47], [0.41, 4.99, 20.05], [2.76, 3.32, 20.55], [0.56, 2.53, 21.13], [1.94, 0.58, 21.13], [4.14, 0.0, 21.93], [1.79, 4.99, 22.0], [2.92, 2.46, 22.79], [4.29, 4.4, 22.79], [0.41, 1.66, 23.38], [2.76, 0.0, 23.87], [0.56, 5.85, 24.46], [1.94, 3.91, 24.46], [4.15, 3.32, 25.25], [1.79, 1.66, 25.32], [2.89, 5.76, 26.09], [4.3, 1.06, 26.12], [0.42, 5.02, 26.73], [2.76, 3.38, 27.14], [0.59, 2.54, 27.75], [1.93, 0.54, 27.79], [4.13, 6.63, 28.52], [1.82, 4.95, 28.7], [2.93, 2.48, 29.4], [4.33, 4.42, 29.39], [0.61, 1.4, 29.83], [2.78, 1.12, 40.66], [2.78, 2.79, 38.46], [2.78, 1.13, 36.14], [2.78, 2.78, 33.86], [2.84, 1.05, 31.48], [0.43, 2.78, 40.66], [0.43, 4.45, 38.46], [0.43, 2.79, 36.14], [0.42, 4.47, 33.87], [0.46, 2.95, 31.71], [2.78, 4.44, 40.66], [2.78, 6.11, 38.46], [2.78, 4.45, 36.14], [2.78, 6.14, 33.82], [2.73, 4.47, 31.51], [0.43, 6.11, 40.66], [0.43, 1.12, 38.46], [0.43, 6.11, 36.14], [0.43, 1.13, 33.85], [0.42, 6.04, 31.45]], "largest_force_eV_per_A": 0.064}, "notes_on_the_results": {"warnings": ["Alone, the slab of RuSi has states deep in its gap, as a face that isn't fully reconstructed does. Its bare levels, the dipole and the work may therefore be far from a real surface's, and so may the line-up where the crystals hardly bond.", "The Fermi level has reached r²SCAN's own valence band, whose carriers hold it back, so the barriers are less sure. The edges are read just behind the relaxed atoms."]}, "run_times": ["structure search with the learned potential PET-MAD and D3 (76 atoms): 122 s on 16 vCPUs (AMD EPYC).", "r²SCAN+rVV10 potentials and edges of a bulk crystal in our DFT code (8 atoms): 6 s on 16 vCPUs (AMD EPYC).", "HSE06 band edges of a bulk crystal in our DFT code (8 atoms): 9 s on 16 vCPUs (AMD EPYC).", "r²SCAN+rVV10 relaxation of a slab in our DFT code, 3 runs (20 to 76 atoms): 28 to 194 s each on 16 vCPUs (AMD EPYC, Intel Xeon).", "r²SCAN+rVV10 single point of a slab in our DFT code, 3 runs (20 to 76 atoms): 26 to 389 s each on 16 vCPUs (AMD EPYC, Intel Xeon)."]}